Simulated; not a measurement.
{"series": "Adsorption of light diatomic gases on hydroxylated wurtzite ZnO(0001), with 5.6 bridging OH per nm²", "what_changes": "the molecule", "about": "These values are gathered from the members' own records, and the series may have further members that aren't given here. A pair of members is compared in the methods that have both. The methods disagree on it if two put it in opposite orders, each by more than any stated margin, and it's otherwise too close to tell if one is within that margin. Signs are counted likewise. A percentage is null where the mean size is within the margin. Agreement between methods doesn't show that they're right.", "quantities": [{"quantity": "adsorption energy, in eV", "methods_and_checks": ["Plane-wave PAW DFT, with one adsorbate in a periodic slab's cell. A learned potential proposed the poses, r²SCAN+rVV10 relaxed the best, and the other functionals took its lowest structure, which they relaxed again on metals and left as it was elsewhere, so another form may be lower in them. Each value is for the lowest structure found in which the adsorbate stays whole, counted from the clean slab and the free adsorbate, and is negative for binding. A member that reacted in every start, or in effect in its lowest structure, is missing. Reactions weren't searched for and no barrier was calculated, so a member with no remark on a lower product may be only metastable too. Members can also differ in their cell, as each one's coverage shows, and unlike surfaces in their slab's thickness and in how fully they're ended."], "members": [{"member": "H2", "note": "0.9 per nm²; no bond to the surface; its class is unchecked against measurements", "r²SCAN+rVV10": -0.1, "rev-vdW-DF2": -0.06, "RPBE-D3": -0.14, "HSE06-D3": -0.1, "ωB97M-V": -0.11}, {"member": "N2", "note": "0.9 per nm²; no bond to the surface; its class is unchecked against measurements", "r²SCAN+rVV10": -0.18, "rev-vdW-DF2": -0.11, "RPBE-D3": -0.17, "HSE06-D3": -0.16, "ωB97M-V": -0.17}, {"member": "CO", "note": "0.9 per nm²; C bonded to the surface's O at 1.30 Å, hydrogen-bonded, with 5 Zn–O and 1 O–H bonds of the slab opened; its class is unchecked against measurements", "r²SCAN+rVV10": -0.89, "rev-vdW-DF2": -0.86, "RPBE-D3": -0.72, "HSE06-D3": -0.9, "ωB97M-V": -0.4}, {"member": "NO", "note": "0.9 per nm²; N bonded to the surface's O at 1.29 Å, with 5 Zn–O and 1 O–H bonds of the slab opened; on a denser k-mesh than usual; this state may have a partly filled band, so its energy may depend more than usual on the coverage; its class is unchecked against measurements; its own record has a doubt", "r²SCAN+rVV10": -0.42, "rev-vdW-DF2": -0.78, "RPBE-D3": -0.63}, {"member": "O2", "note": "0.9 per nm²; no bond to the surface; its class is unchecked against measurements", "r²SCAN+rVV10": -0.22, "rev-vdW-DF2": -0.14, "RPBE-D3": -0.16, "HSE06-D3": -0.09, "ωB97M-V": -0.15}], "agreement": {"margin": 0.05, "all methods": {"on_each_member's_sign": {"agree": 5, "disagree": 0}, "on_each_pair's_order": {"agree": 7, "disagree": 0, "too_close_to_tell": 3}}, "rev-vdW-DF2 against r²SCAN+rVV10": {"on_each_member's_sign": {"agree": 5, "disagree": 0}, "on_each_pair's_order": {"agree": 8, "disagree": 0, "too_close_to_tell": 2}, "mean_difference": -0.028, "mean_absolute_difference_as_percent_of_the_mean_size": 32.0, "mean_absolute_difference_in_changes_between_members_as_percent_of_their_mean_size": 50.5}, "RPBE-D3 against r²SCAN+rVV10": {"on_each_member's_sign": {"agree": 5, "disagree": 0}, "on_each_pair's_order": {"agree": 7, "disagree": 0, "too_close_to_tell": 3}, "mean_difference": -0.002, "mean_absolute_difference_as_percent_of_the_mean_size": 27.1, "mean_absolute_difference_in_changes_between_members_as_percent_of_their_mean_size": 47.3}, "HSE06-D3 against r²SCAN+rVV10": {"on_each_member's_sign": {"agree": 4, "disagree": 0}, "on_each_pair's_order": {"agree": 4, "disagree": 0, "too_close_to_tell": 2}, "mean_difference": 0.035, "mean_absolute_difference_as_percent_of_the_mean_size": 11.5, "mean_absolute_difference_in_changes_between_members_as_percent_of_their_mean_size": 18.3}, "ωB97M-V against r²SCAN+rVV10": {"on_each_member's_sign": {"agree": 4, "disagree": 0}, "on_each_pair's_order": {"agree": 4, "disagree": 0, "too_close_to_tell": 2}, "mean_difference": 0.14, "mean_absolute_difference_as_percent_of_the_mean_size": 41.7, "mean_absolute_difference_in_changes_between_members_as_percent_of_their_mean_size": 64.7}}}]}